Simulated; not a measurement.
{"property": "how strain changes a point defect's energies", "host": "germanium", "formula": "Ge", "defect": "Ga on a site of Ge paired with an interstitial F", "symbol": "Ga_Ge–F_i", "method": "Plane-wave PAW DFT, in a supercell of 256 sites with one k-point away from Γ, Gaussian smearing of 0.01 eV and no symmetry, at 0 K and without vibrations, dispersion or spin–orbit coupling. Each charge starts from its own lowest site, structure and spin, which a search of many sites, rebonded shapes and random moves had found in r²SCAN and HSE06, without strain and with an older build. HSE06 relaxed the atoms to 0.005 eV/Å without strain, and to 0.01 at each strain of the series. DD-r²SCAN and r²SCAN each moved the atoms again, without strain. Each method has its own lattice and elastic constants, and its cutoff's middle is 510 eV in HSE06, 570 eV in DD-r²SCAN and 570 eV in r²SCAN. DD-r²SCAN is a dielectric-dependent global hybrid on r²SCAN, whose 5.8% of exact exchange is the inverse of r²SCAN's optical permittivity. Each relaxed cell was searched for lower electronic states. A strained one starts from the unstrained structure and magnetic order, so another form may come lower under strain. Dipoles come from the stress less the perfect supercell's, averaged over the defect's own symmetry.", "known_error": "Against measurements, and as a share of their mean size, HSE06 missed the volumes of 12 dopants in Si, Ge, GaAs and diamond by 20% on average, the pressure shifts of 16 levels in Si, Ge, GaAs and InP by 19%, and the traceless dipoles of 6 defects in Si and diamond by 26%, with every clear sign right. Most of those levels' shifts are largely the band's own. No other host was checked, and so no oxide or nitride.", "definitions": "Strain and stress are positive in tension. The conventional cell's a lies along x and its b in the plane of x and y, and tensors are listed as xx, yy, zz, yz, xz and xy. The elastic dipole is minus the formation energy's slope in the strain, with the atoms' chemical potentials fixed. The relaxation volume is that energy's slope in the pressure, where 1 Å³ is 6.24 meV/GPa. It's the crystal's change of volume at a fixed number of sites. An atom's listed neighbours are only its nearest, and may leave out bonds that are over about a tenth longer. Germanium's gap and conduction edge are taken at L, as in the real crystal, though a method can put Γ lower. Under biaxial strain the crystal is a film on the named plane with a free face, and under uniaxial stress a bar along the named direction with free sides, both by linear elasticity. Slopes are for the printed orientation under each equivalent plane or direction. The series takes at each sign the one that lowers the energy most, as if the defect could turn.", "notes": ["In this host relaxation volumes, and the slopes that follow from them, depend on the supercell's size. In r²SCAN a larger supercell changed 9 of 13 tested states' relaxation volumes in this host by 12 to 36%.", "By the search it can also take the charge -2, at which it wasn't strained.", "At a biaxial strain of +1% in HSE06, the charge 0 may have changed its form, as an atom moved 0.36 Å.", "At a biaxial strain of +2% in HSE06, the charge 0 may have changed its form, as an atom moved 0.36 Å.", "At a uniaxial strain of +1% in HSE06, the charge 0 may have changed its form, as an atom moved 0.37 Å."], "host_crystal": {"space_group": "Fd-3m", "a_b_c_Å": {"HSE06": [5.686, 5.686, 5.686], "DD-r²SCAN": [5.667, 5.667, 5.667], "r²SCAN": [5.676, 5.676, 5.676]}, "volume_per_atom_Å3": {"HSE06": 22.98, "DD-r²SCAN": 22.75, "r²SCAN": 22.86}, "bulk_modulus_GPa": {"HSE06": 72, "DD-r²SCAN": 74, "r²SCAN": 72}, "elastic_constants_in_HSE06_GPa": {"C11": 128, "C12": 44, "C44": 68}, "band_gap_eV": {"HSE06": 0.74, "DD-r²SCAN": 0.67, "r²SCAN": 0.43}, "gap_under_pressure_meV_per_GPa": {"HSE06": 51.2, "DD-r²SCAN": 48.4, "r²SCAN": 46.5}}, "states": [{"charge": 0, "net_spin_μB": 0, "structure_in_HSE06": {"point_group_within_0.04_Å": "m", "in_words": "One Ga has 1 F at 1.94 Å and 3 Ge at 2.41 Å, and lies 0.62 Å from a site of Ge, which in the perfect crystal has 4 neighbours at a mean 2.46 Å. One F lies between the sites, with 1 Ge at 1.84 Å and 1 Ga at 1.94 Å. One Ge has 1 F at 1.84 Å and 3 Ge at 2.44 Å, and lies 0.63 Å from a site of Ge, which in the perfect crystal has 4 neighbours at a mean 2.46 Å.", "nearest_atoms_Å": ["Ga 1.19 1.03 1.03", "Ge -0.97 -1.11 -1.11", "F -0.22 0.08 0.08", "Ge 2.33 -0.77 2.16", "Ge 2.33 2.16 -0.77", "Ge -0.56 2.21 2.21", "Ge 0.86 -2.25 -2.25", "Ge -2.14 0.66 -2.31", "Ge -2.14 -2.31 0.66"]}, "Bader_charges_and_volumes_in_HSE06": "Ga +0.68 e and 17.1 Å³; F -0.82 e and 14.3 Å³; Ge +0.47 e and 20.0 Å³", "elastic_dipole_eV": {"HSE06": [8.1, 8.0, 8.0, 2.9, 3.2, 3.2], "DD-r²SCAN": [7.8, 7.8, 7.8, 2.9, 3.1, 3.1], "r²SCAN": [7.6, 7.6, 7.6, 2.8, 3.0, 3.0]}, "relaxation_volume_Å3": {"HSE06": 17.7, "DD-r²SCAN": 16.9, "r²SCAN": 16.9}, "slopes_of_the_formation_energy": {"meV_per_%_of_biaxial_strain": {"(0 0 1), (0 1 0)": {"HSE06": -105, "DD-r²SCAN": -102, "r²SCAN": -99}, "(1 0 0)": {"HSE06": -103, "DD-r²SCAN": -101, "r²SCAN": -99}}, "meV_per_%_of_strain_under_uniaxial_stress": {"[1 1 0], [1 0 1]": {"HSE06": -84, "DD-r²SCAN": -82, "r²SCAN": -80}, "[1 -1 0], [1 0 -1]": {"HSE06": -19, "DD-r²SCAN": -18, "r²SCAN": -18}, "[0 1 1]": {"HSE06": -80, "DD-r²SCAN": -79, "r²SCAN": -77}, "[0 1 -1]": {"HSE06": -21, "DD-r²SCAN": -20, "r²SCAN": -20}}}}], "agreement_of_the_methods": "Each of the defect's volumes and slopes has 3 methods. Of the 7 that aren't close to zero, they agree on every sign, and their range is a median 5% of the largest size.", "series_in_HSE06": {"hydrostatic_pressure": {"volume_change_%": [-1.5, 0.0, 1.5], "pressure_GPa": [1.12, 0.0, -1.04], "band_gap_eV": [0.796, 0.74, 0.686], "charge_0": {"change_in_formation_energy_meV": [121, 0, -119], "mean_distance_from_Ga_to_its_1_nearest_F_Å": [1.943, 1.944, 1.945], "mean_distance_from_F_to_its_1_nearest_Ge_Å": [1.839, 1.839, 1.84]}}, "biaxial_strain_on_(0 0 1)_unless_another_is_named": {"strain_%": [-2.0, -1.0, 0.0, 1.0, 2.0], "stress_GPa": [-3.05, -1.47, 0.0, 1.36, 2.62], "volume_change_per_unit_strain": 1.3, "band_gap_eV": [0.714, 0.735, 0.74, 0.598, 0.45], "charge_0": {"plane": ["(1 0 0)", "(1 0 0)", null, "(0 0 1)", "(0 0 1)"], "change_in_formation_energy_meV": [204, 103, 0, -109, -218], "mean_distance_from_Ga_to_its_1_nearest_F_Å": [1.944, 1.944, 1.944, 1.949, 1.956], "mean_distance_from_F_to_its_1_nearest_Ge_Å": [1.836, 1.837, 1.839, 1.84, 1.841]}}, "uniaxial_stress_along_[1 1 0]_unless_another_is_named": {"strain_%": [-1.0, 0.0, 1.0], "stress_GPa": [-1.42, 0.0, 1.35], "volume_change_per_unit_strain": 0.64, "band_gap_eV": [0.639, 0.74, 0.615], "charge_0": {"direction": ["[1 -1 0]", null, "[1 1 0]"], "change_in_formation_energy_meV": [19, 0, -87], "mean_distance_from_Ga_to_its_1_nearest_F_Å": [1.944, 1.944, 1.95], "mean_distance_from_F_to_its_1_nearest_Ge_Å": [1.84, 1.839, 1.839]}}}, "run_times": ["HSE06 relaxation and search for lower states of the perfect supercell, in the DFT code (256 atoms): 115 s on one H200.", "HSE06 relaxation and search for lower states, in the DFT code (257 atoms): 151 s on one H100.", "HSE06 relaxations and searches for lower states under strain of the perfect supercell, in the DFT code (256 atoms): 223 s on one H100.", "HSE06 relaxations and searches for lower states under strain of the perfect supercell, in the DFT code, 4 runs (256 atoms): 217 to 415 s each on one H200.", "HSE06 relaxations and searches for lower states under strain, in the DFT code (257 atoms): 1,061 s on one H100.", "DD-r²SCAN relaxation and search for lower states of the perfect supercell, in the DFT code (256 atoms): 132 s on one H200.", "DD-r²SCAN relaxation and search for lower states, in the DFT code (257 atoms): 169 s on one H100.", "r²SCAN relaxation and search for lower states of the perfect supercell, in the DFT code (256 atoms): 295 s on 32 vCPUs (AMD EPYC).", "r²SCAN relaxation and search for lower states, in the DFT code (257 atoms): 939 s on 32 vCPUs (AMD EPYC 9755)."]}